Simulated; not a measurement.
{"series": "Adsorption of Mo(CO)6 on bixbyite In₂O₃(111)", "what_changes": "how the surface is ended", "about": "These values are gathered from the members' own records, and the series may have further members that aren't given here. A pair of members is compared in the methods that have both. The methods disagree on it if two put it in opposite orders, each by more than any stated margin, and it's otherwise too close to tell if one is within that margin. Signs are counted likewise. A percentage is null where the mean size is within the margin. Agreement between methods doesn't show that they're right.", "quantities": [{"quantity": "adsorption energy, in eV", "methods_and_checks": ["Plane-wave PAW DFT, with one adsorbate in a periodic slab's cell. A learned potential proposed the poses, r²SCAN+rVV10 relaxed the best, and the other functionals took its lowest structure, which they relaxed again on metals and left as it was elsewhere, so another form may be lower in them. Each value is for the lowest structure found in which the adsorbate stays whole, counted from the clean slab and the free adsorbate, and is negative for binding. A member that reacted in every start, or in effect in its lowest structure, is missing. Reactions weren't searched for and no barrier was calculated, so a member with no remark on a lower product may be only metastable too. Members can also differ in their cell, as each one's coverage shows, and unlike surfaces in their slab's thickness and in how fully they're ended."], "members": [{"member": "bare bixbyite In₂O₃(111)", "note": "0.6 per nm²; C bonded to the surface's O at 1.33 Å, with 1 In–O bond of the slab opened; its class is unchecked against measurements; its own record has a doubt", "r²SCAN+rVV10": -1.11, "rev-vdW-DF2": -0.66, "RPBE-D3": -0.38, "HSE06-D3": -1.23}, {"member": "fluorinated bixbyite In₂O₃(111), with 3.4 bridging F per nm²", "note": "0.6 per nm²; O partly bonded to the surface's In at 2.61 Å; its class is unchecked against measurements", "r²SCAN+rVV10": -0.71, "rev-vdW-DF2": -0.46, "RPBE-D3": -0.52, "HSE06-D3": -0.79, "ωB97M-V": -0.73}, {"member": "hydroxylated bixbyite In₂O₃(111), with 3.4 bridging OH per nm²", "note": "0.6 per nm²; C bonded to the surface's O at 1.37 Å, hydrogen-bonded; its class is unchecked against measurements", "r²SCAN+rVV10": -0.94, "rev-vdW-DF2": -0.52, "RPBE-D3": -0.34, "HSE06-D3": -1.08, "ωB97M-V": -0.78}], "agreement": {"margin": 0.05, "all methods": {"on_each_member's_sign": {"agree": 3, "disagree": 0}, "on_each_pair's_order": {"agree": 0, "disagree": 2, "too_close_to_tell": 1}}, "rev-vdW-DF2 against r²SCAN+rVV10": {"on_each_member's_sign": {"agree": 3, "disagree": 0}, "on_each_pair's_order": {"agree": 3, "disagree": 0}, "mean_difference": 0.373, "mean_absolute_difference_as_percent_of_the_mean_size": 40.6, "mean_absolute_difference_in_changes_between_members_as_percent_of_their_mean_size": 50.0}, "RPBE-D3 against r²SCAN+rVV10": {"on_each_member's_sign": {"agree": 3, "disagree": 0}, "on_each_pair's_order": {"agree": 0, "disagree": 2, "too_close_to_tell": 1}, "mean_difference": 0.507, "mean_absolute_difference_as_percent_of_the_mean_size": 55.1, "mean_absolute_difference_in_changes_between_members_as_percent_of_their_mean_size": 135.0}, "HSE06-D3 against r²SCAN+rVV10": {"on_each_member's_sign": {"agree": 3, "disagree": 0}, "on_each_pair's_order": {"agree": 3, "disagree": 0}, "mean_difference": -0.113, "mean_absolute_difference_as_percent_of_the_mean_size": 12.3, "mean_absolute_difference_in_changes_between_members_as_percent_of_their_mean_size": 15.0}, "ωB97M-V against r²SCAN+rVV10": {"on_each_member's_sign": {"agree": 2, "disagree": 0}, "on_each_pair's_order": {"agree": 0, "disagree": 0, "too_close_to_tell": 1}, "mean_difference": 0.07, "mean_absolute_difference_as_percent_of_the_mean_size": 10.9, "mean_absolute_difference_in_changes_between_members_as_percent_of_their_mean_size": 78.3}}}]}